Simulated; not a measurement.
{"series": "Adsorption of EtNH2 on α-Al₂O₃(0001)", "what_changes": "how the surface is ended", "about": "These values are gathered from the members' own records, and the series may have further members that aren't given here. A pair of members is compared in the methods that have both. The methods disagree on it if two put it in opposite orders, each by more than any stated margin, and it's otherwise too close to tell if one is within that margin. Signs are counted likewise. A percentage is null where the mean size is within the margin. Agreement between methods doesn't show that they're right.", "quantities": [{"quantity": "adsorption energy, in eV", "methods_and_checks": ["Plane-wave PAW DFT, with one adsorbate in a periodic slab's cell. A learned potential proposed the poses, r²SCAN+rVV10 relaxed the best, and the other functionals took its lowest structure, which they relaxed again on metals and left as it was elsewhere, so another form may be lower in them. Each value is for the lowest structure found in which the adsorbate stays whole, counted from the clean slab and the free adsorbate, and is negative for binding. A member that reacted in every start, or in effect in its lowest structure, is missing. Reactions weren't searched for and no barrier was calculated, so a member with no remark on a lower product may be only metastable too. Members can also differ in their cell, as each one's coverage shows, and unlike surfaces in their slab's thickness and in how fully they're ended."], "members": [{"member": "bare α-Al₂O₃(0001)", "note": "0.7 per nm²; N bonded to the surface's Al at 1.97 Å", "r²SCAN+rVV10": -2.15, "rev-vdW-DF2": -1.98, "RPBE-D3": -1.95, "HSE06-D3": -2.21, "ωB97M-V": -2.14}, {"member": "fluorinated α-Al₂O₃(0001), with 15.3 bridging F per nm²", "note": "0.7 per nm²; no bond to the surface; its class is unchecked against measurements", "r²SCAN+rVV10": -0.32, "rev-vdW-DF2": -0.26, "RPBE-D3": -0.27, "HSE06-D3": -0.33, "ωB97M-V": -0.34}, {"member": "hydroxylated α-Al₂O₃(0001), with 15.3 bridging OH per nm²", "note": "0.7 per nm²; hydrogen-bonded; its class is unchecked against measurements", "r²SCAN+rVV10": -0.63, "rev-vdW-DF2": -0.59, "RPBE-D3": -0.63, "HSE06-D3": -0.64, "ωB97M-V": -0.62}], "agreement": {"margin": 0.05, "all methods": {"on_each_member's_sign": {"agree": 3, "disagree": 0}, "on_each_pair's_order": {"agree": 3, "disagree": 0}}, "rev-vdW-DF2 against r²SCAN+rVV10": {"on_each_member's_sign": {"agree": 3, "disagree": 0}, "on_each_pair's_order": {"agree": 3, "disagree": 0}, "mean_difference": 0.09, "mean_absolute_difference_as_percent_of_the_mean_size": 8.7, "mean_absolute_difference_in_changes_between_members_as_percent_of_their_mean_size": 7.1}, "RPBE-D3 against r²SCAN+rVV10": {"on_each_member's_sign": {"agree": 3, "disagree": 0}, "on_each_pair's_order": {"agree": 3, "disagree": 0}, "mean_difference": 0.0833, "mean_absolute_difference_as_percent_of_the_mean_size": 8.1, "mean_absolute_difference_in_changes_between_members_as_percent_of_their_mean_size": 10.9}, "HSE06-D3 against r²SCAN+rVV10": {"on_each_member's_sign": {"agree": 3, "disagree": 0}, "on_each_pair's_order": {"agree": 3, "disagree": 0}, "mean_difference": -0.0267, "mean_absolute_difference_as_percent_of_the_mean_size": 2.6, "mean_absolute_difference_in_changes_between_members_as_percent_of_their_mean_size": 2.7}, "ωB97M-V against r²SCAN+rVV10": {"on_each_member's_sign": {"agree": 3, "disagree": 0}, "on_each_pair's_order": {"agree": 3, "disagree": 0}, "mean_difference": 0.0, "mean_absolute_difference_as_percent_of_the_mean_size": 1.3, "mean_absolute_difference_in_changes_between_members_as_percent_of_their_mean_size": 1.6}}}]}